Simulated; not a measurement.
{"formula": "InCr5Se8", "space_group": "Cm", "property": "surface energy and band edges", "of": {"face": "(2 0 -1)", "terminations": ["half a plane of In, with CrSe at 1.55 Å beneath it as cut", "half a plane of In, with CrSe at 0.77 Å beneath it as cut"]}, "method": {"name": "r²SCAN on a slab", "program": "dft"}, "notes": ["The cut leaves half of one plane on each side, and a face that ends in a whole plane can have very different values.", "The slab's two sides differ, so its energy and stress are their means, and any pair of numbers is in the order of the terminations.", "The slab is bare and stoichiometric. A learned potential (PET-OMat) chose its cut.", "The remaining notes are on the crystal's structure and ground state.", "r²SCAN can choose the wrong magnetic order, or give one to a crystal that really has none."], "caution": "Some of these results are doubtful; see the notes after them.", "structure": {"cell": {"a": 19.065, "b": 3.656, "c": 9.079, "beta": 105.31}, "sites": [["In", "2a", 0, 0, 0], ["Cr", "2a", 0.1276, 0, 0.4666], ["Cr", "2a", 0.1737, 0, 0.8247], ["Cr", "2a", 0.4682, 0, 0.4909], ["Cr", "2a", 0.7649, 0, 0.1588], ["Cr", "2a", 0.8127, 0, 0.5198], ["Se", "2a", 0.045, 0, 0.6417], ["Se", "2a", 0.2318, 0, 0.3382], ["Se", "2a", 0.2973, 0, 0.0021], ["Se", "2a", 0.3867, 0, 0.6706], ["Se", "2a", 0.5531, 0, 0.314], ["Se", "2a", 0.6394, 0, 0.9819], ["Se", "2a", 0.7078, 0, 0.6492], ["Se", "2a", 0.8924, 0, 0.3397]], "relaxed_in": "r²SCAN", "starting_structure": "a guess, made by putting other elements into another crystal's structure, and relaxing or resizing it with learned potentials", "slab": {"atoms": 84, "thickness_A": 22.2, "surface_cell": {"a": 7.31, "b": 11.44, "gamma": 80.8}}}, "values": {"mean_surface_energy_J_per_m2": null, "ionisation_energy_eV": null, "electron_affinity_eV": null}, "ground_state": {"method": "r²SCAN", "program": "dft", "energy_above_hull_meV_per_atom": 15, "magnetic_order": "ferromagnetic"}, "notes_on_the_results": {"notes": ["As cut, the slab has an electric field inside, from a polar cut or from charge that passes between its sides, and it wasn't relaxed. Another termination of this face needn't have one. Such a field tilts a slab's levels, and makes its energy depend on its thickness. So its figures are unreliable, and none is given as a value.", "The cut breaks 8.5 In–Se (3.26 to 3.68 Å) and 4.8 Cr–Se (2.55 to 2.57 Å) bonds per nm², besides 2.4 In–In (3.66 Å) contacts, for the two new faces together.", "The remaining notes are on the crystal's structure and ground state.", "The gap depends on the magnetic order: on the k-points of the final runs in r²SCAN, an order with opposed spins at +3.2 meV per Cr has a gap about 0.4 eV wider than the given order's.", "Without a U, the gap in r²SCAN of a compound with moments on an open d shell can be several times too narrow."], "on_the_method": {"known_error": "None applies, since it gives no value."}}, "run_times": {"this_property": ["The learned potential PET-OMat, first guess at the structure, which DFT may not use (14 atoms): 8 s on 4 vCPUs (Intel Xeon).", "The learned potential PET-OMat, screening and relaxations of candidate slabs, 5 runs (at most 96 atoms): from 86 s (1 face) to 4.8 min (15 faces) on 16 vCPUs, summing to 11 min.", "r²SCAN single point, 27 runs (spin-polarised): from 33 s (14 atoms, 136 k-points) to 13 min (126 atoms, 8 k-points, cell with vacuum) on 16 vCPUs, summing to 2.2 h.", "r²SCAN single point, 4 runs (spin-polarised, cell with vacuum): from 10 min (126 atoms, 18 k-points) to 47 min (126 atoms, 30 k-points) on 32 vCPUs (Intel Xeon), summing to 96 min.", "r²SCAN relaxation in a fixed cell, 7 runs (spin-polarised, cell with vacuum): from 2.4 min (42 atoms, 20 k-points, 2 steps) to 8.8 min (84 atoms, 7 k-points, 5 steps) on 16 vCPUs, summing to 41 min.", "r²SCAN relaxation in a fixed cell (126 atoms, 8 k-points, spin-polarised, cell with vacuum, 11 steps): 9.4 min on 32 vCPUs (AMD EPYC).", "HSE06 single point with band energies, 2 runs (14 atoms, 36 k-points, bands at 6 k-points, spin-polarised): 1.7 to 2.3 min each on 16 vCPUs (AMD EPYC).", "PBEsol+U single point, 6 runs (14 atoms, 10 k-points, spin-polarised): 20 to 25 s each on 4 vCPUs (AMD EPYC), summing to 2.4 min.", "PBEsol+U search for the lowest filling of the orbitals (14 atoms, 10 k-points, spin-polarised, light settings): 24 s on 4 vCPUs (AMD EPYC).", "r²SCAN single point with band energies (14 atoms, 36 k-points, bands at 1 k-point, spin-polarised): 30 s on 4 vCPUs (AMD EPYC).", "r²SCAN single point with band energies (14 atoms, 80 k-points, bands at 1 k-point, spin-polarised): 23 s on 16 vCPUs (AMD EPYC).", "HSE06 single point (42 atoms, 12 k-points, spin-polarised, cell with vacuum): 18 min on 16 vCPUs (AMD EPYC).", "Together these used 111 vCPU-hours.", "These runs were for 8 cuts of its faces together."]}}